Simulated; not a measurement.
{"series": "Adsorption of light diatomic gases on bare Cu₂O(111)", "what_changes": "the molecule", "about": "These values are gathered from the members' own records, and the series may have further members that aren't given here. A pair of members is compared in the methods that have both. The methods disagree on it if two put it in opposite orders, each by more than any stated margin, and it's otherwise too close to tell if one is within that margin. Signs are counted likewise. A percentage is null where the mean size is within the margin. Agreement between methods doesn't show that they're right.", "quantities": [{"quantity": "adsorption energy, in eV", "methods_and_checks": ["Plane-wave PAW DFT, with one adsorbate in a periodic slab's cell. A learned potential proposed the poses, r²SCAN+rVV10 relaxed the best, and the other functionals took its lowest structure, which they relaxed again on metals and left as it was elsewhere, so another form may be lower in them. Each value is for the lowest structure found in which the adsorbate stays whole, counted from the clean slab and the free adsorbate, and is negative for binding. A member that reacted in every start, or in effect in its lowest structure, is missing. Reactions weren't searched for and no barrier was calculated, so a member with no remark on a lower product may be only metastable too. Members can also differ in their cell, as each one's coverage shows, and unlike surfaces in their slab's thickness and in how fully they're ended."], "members": [{"member": "H2", "note": "0.8 per nm²; H bonded to the surface's Cu at 1.63 Å; counted from a metastable form of the clean slab; its own record has a doubt", "r²SCAN+rVV10": -0.43, "rev-vdW-DF2": -0.34, "RPBE-D3": -0.3, "HSE06-D3": -0.44, "ωB97M-V": -0.47}, {"member": "N2", "note": "0.8 per nm²; N bonded to the surface's Cu at 1.81 Å; counted from a metastable form of the clean slab; its own record has a doubt", "r²SCAN+rVV10": -0.74, "rev-vdW-DF2": -0.68, "RPBE-D3": -0.57, "HSE06-D3": -0.64, "ωB97M-V": -0.59}, {"member": "CO", "note": "0.8 per nm²; C bonded to the surface's Cu at 1.78 Å; counted from a metastable form of the clean slab; its own record has a doubt", "r²SCAN+rVV10": -1.59, "rev-vdW-DF2": -1.47, "RPBE-D3": -1.38, "HSE06-D3": -1.41, "ωB97M-V": -1.26}, {"member": "NO", "note": "0.8 per nm²; N bonded to the surface's Cu at 1.79 Å; counted from a metastable form of the clean slab; its class is unchecked against measurements; its own record has a doubt", "r²SCAN+rVV10": -1.29, "rev-vdW-DF2": -1.24, "RPBE-D3": -1.09, "HSE06-D3": -0.88, "ωB97M-V": -0.69}, {"member": "O2", "note": "0.8 per nm²; O bonded to the surface's Cu at 1.89 Å; counted from another form of the clean slab, 0.11 eV below its first in r²SCAN+rVV10; its class is unchecked against measurements", "r²SCAN+rVV10": -0.89, "rev-vdW-DF2": -0.74, "RPBE-D3": -0.34, "HSE06-D3": 0.19, "ωB97M-V": 0.52}], "agreement": {"margin": 0.05, "all methods": {"on_each_member's_sign": {"agree": 4, "disagree": 1}, "on_each_pair's_order": {"agree": 8, "disagree": 2}}, "rev-vdW-DF2 against r²SCAN+rVV10": {"on_each_member's_sign": {"agree": 5, "disagree": 0}, "on_each_pair's_order": {"agree": 10, "disagree": 0}, "mean_difference": 0.094, "mean_absolute_difference_as_percent_of_the_mean_size": 9.5, "mean_absolute_difference_in_changes_between_members_as_percent_of_their_mean_size": 9.1}, "RPBE-D3 against r²SCAN+rVV10": {"on_each_member's_sign": {"agree": 5, "disagree": 0}, "on_each_pair's_order": {"agree": 8, "disagree": 1, "too_close_to_tell": 1}, "mean_difference": 0.252, "mean_absolute_difference_as_percent_of_the_mean_size": 25.5, "mean_absolute_difference_in_changes_between_members_as_percent_of_their_mean_size": 30.7}, "HSE06-D3 against r²SCAN+rVV10": {"on_each_member's_sign": {"agree": 4, "disagree": 1}, "on_each_pair's_order": {"agree": 8, "disagree": 2}, "mean_difference": 0.352, "mean_absolute_difference_as_percent_of_the_mean_size": 36.0, "mean_absolute_difference_in_changes_between_members_as_percent_of_their_mean_size": 86.8}, "ωB97M-V against r²SCAN+rVV10": {"on_each_member's_sign": {"agree": 4, "disagree": 1}, "on_each_pair's_order": {"agree": 8, "disagree": 2}, "mean_difference": 0.49, "mean_absolute_difference_as_percent_of_the_mean_size": 51.2, "mean_absolute_difference_in_changes_between_members_as_percent_of_their_mean_size": 116.7}}}]}